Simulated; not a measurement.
{"property": "segregation of a dopant, solute or vacancy to a planar fault", "host": "SiC", "host_structure": "4H", "fault": "single Shockley stacking fault (3,1) on (0 0 0 1)", "guest": "Al on a site of C, at a charge of −1", "series": ["Guests on sites of C at the single Shockley stacking fault (3,1) on (0 0 0 1) in 4H-SiC"], "definition": "A segregation energy is that of the cell with the guest at a site, less that with it at the reference, 13.5 Å from the fault's middle. A negative one means that the fault binds the guest. The fault's numbers are Zhdanov's, counted towards the Si face. The cell has a uniform background of opposite charge, and no free carriers. The record is for this charge alone, which needn't be the stable one. The fault is polar: in r²SCAN an electron's potential energy steps by −0.009 eV across it, as the height rises towards the cation face. So a negative guest lies 0.009 eV higher anywhere below the fault, until free carriers screen the step. Its energies are shifted to count from the crystal on the other side, with the repeated cell's own field taken out. Every method takes r²SCAN's step, so they agree more than they otherwise would. The perfect crystal has two unlike sites, and the reference is the lower, which is cubic. Far from the fault the hexagonal one lies 0.043 eV higher in r²SCAN, and that much of such a site's energy isn't the fault's doing.", "method": "r²SCAN in VASP 6.6.1, with plane waves and PAW, in a fixed periodic cell of 288 sites, in which the faults lie 30 Å apart and the guest 10.7 Å from its images. The learned potential PET-MAD, which knows no charge, relaxed 24 starts, with the guest or its neighbours pushed off each site. r²SCAN relaxed every atom, from each ideal site, shaken and without symmetry. It took the PAW files C, Si and Al, and our own optimiser moved the atoms. Any Bader charges are critic2's, on VASP's grid, and any moments are within the PAW spheres. The plane waves had a cutoff of 500 eV, with Gaussian smearing of 0.01 eV, and energies are taken to zero width. The k-mesh was 2×2×1, shifted off Γ. Each final structure was run with and without spin, unless it had closed shells and a gap of over 0.4 eV, and the lower state kept. HSE06 and PBEsol repeated the main sites as single points on r²SCAN's structures, at 500 and 500 eV. The structures were scaled by 1.001 for PBEsol, which brings the pure host to that functional's own volume. HSE06 began from r²SCAN's spin, at the one k-point (¼, ¼, ¼) and with a coarser grid for the orbitals, and its energies add r²SCAN's change from those to its own mesh and grid. There is no spin–orbit coupling, and no vibration or temperature. Neighbours are listed out to 2.30 Å, or to 1.22 times the nearest one's distance if that is more. The clean fault's and the perfect crystal's values are from smaller cells, with their own meshes and cutoffs. VASP's warning BRMIX is harmless where it comes from starting a charged cell with neutral atoms' densities.", "known_errors": "No segregation energy has been checked against a measurement. Wider or longer cells moved ten guests' energies by 0.003 eV (3%) on average, and at most by 0.019. A search with about three times the starts, and harder shakes, changed one of 32 cases drawn at random by over 0.01 eV: an interstitial H, by 0.08. None of those guests had a lone pair. Any checks and tests that are quoted were made in another program, our DFT code, on like cells. On 33 cases in semiconductors, the two programs' segregation energies differed on average by 0.005 eV (2%) in r²SCAN and 0.004 (2%) in HSE06, and at most by 0.04 of 1.5 eV.", "segregation_energy_on_the_site_nearest_the_fault's_middle_eV": {"r2SCAN": -0.092, "HSE06": -0.099, "PBEsol": -0.087}, "agreement": "The methods agree on the sign. They span 0.012, or 13% of their mean size.", "sites": [{"height_ang": 0.94, "segregation_energy_eV": {"r2SCAN": -0.092, "HSE06": -0.099, "PBEsol": -0.087}, "r2SCAN": {"without_the_guest": {"stacking": "cubic", "neighbours_ang": "4 Si at 1.885"}, "neighbours_ang": "4 Si at 2.176", "move_off_the_site_ang": 0.03, "bader_charge_e": 1.9, "gap_on_a_mesh_that_misses_the_band_edges_eV": 1.33}}, {"height_ang": -1.58, "segregation_energy_eV": {"r2SCAN": 0.016, "HSE06": 0.005, "PBEsol": 0.01}, "r2SCAN": {"without_the_guest": {"stacking": "cubic", "neighbours_ang": "3 Si at 1.883, 1 Si at 1.888"}, "neighbours_ang": "4 Si at 2.176", "move_off_the_site_ang": 0.01, "bader_charge_e": 1.9, "gap_on_a_mesh_that_misses_the_band_edges_eV": 1.31}}, {"height_ang": 3.46, "segregation_energy_eV": {"r2SCAN": -0.033}, "r2SCAN": {"without_the_guest": {"stacking": "hexagonal", "neighbours_ang": "3 Si at 1.884, 1 Si at 1.893"}, "neighbours_ang": "3 Si at 2.175, 1 Si at 2.194", "move_off_the_site_ang": 0.02, "bader_charge_e": 1.9, "gap_on_a_mesh_that_misses_the_band_edges_eV": 1.2}}, {"height_ang": -4.09, "segregation_energy_eV": {"r2SCAN": 0.019}, "r2SCAN": {"without_the_guest": {"stacking": "hexagonal", "neighbours_ang": "3 Si at 1.882, 1 Si at 1.894"}, "neighbours_ang": "3 Si at 2.174, 1 Si at 2.203", "move_off_the_site_ang": 0.01, "bader_charge_e": 1.9, "gap_on_a_mesh_that_misses_the_band_edges_eV": 1.21}}, {"height_ang": 13.53, "role": "the reference", "stands_at_eV": 0.0, "r2SCAN": {"without_the_guest": {"stacking": "cubic", "neighbours_ang": "4 Si at 1.886"}, "neighbours_ang": "4 Si at 2.174", "move_off_the_site_ang": 0.01, "bader_charge_e": 1.9, "gap_on_a_mesh_that_misses_the_band_edges_eV": 0.94}}, {"height_ang": -14.16, "segregation_energy_eV": {"r2SCAN": 0.052}, "r2SCAN": {"without_the_guest": {"stacking": "hexagonal", "neighbours_ang": "3 Si at 1.882, 1 Si at 1.894"}, "neighbours_ang": "3 Si at 2.173, 1 Si at 2.201", "move_off_the_site_ang": 0.01, "bader_charge_e": 1.9, "gap_on_a_mesh_that_misses_the_band_edges_eV": 0.91}}], "clean_fault_r2SCAN": {"energy_mJ_per_m2": 15.1, "expansion_along_the_normal_ang": 0.001, "volume_for_each_site_ang3": 10.32}, "perfect_crystal_r2SCAN": {"space_group": "P6_3mc (186)", "unstrained_cell_to_which_the_indices_refer": {"a_ang": 3.076, "b_ang": 3.076, "c_ang": 10.071, "alpha": 90.0, "beta": 90.0, "gamma": 120.0}, "bulk_modulus_at_fixed_shape_and_sites_GPa": 228, "unstrained_gap_on_its_own_denser_mesh_eV": 2.61}, "structures_r2SCAN": {"about": "The atoms are those nearest the guest, in Å from it, with z along the fault's normal.", "cell_ang": [[9.228, -5.328, 0.0], [0.0, 10.655, 0.0], [-1.538, -0.888, 30.214]], "at_a_height_of_0.94_ang": ["Al 0.000 0.000 0.000", "Si 0.000 0.000 -2.175", "Si -1.767 1.020 0.760", "Si 0.000 -2.040 0.760", "Si 1.767 1.020 0.760", "Si 0.000 -0.001 3.157", "C 0.000 1.841 -2.581", "C 1.594 -0.920 -2.581", "C -1.595 -0.920 -2.581", "C 1.583 2.748 0.032", "C 3.172 -0.003 0.032", "C -1.589 -2.745 0.032", "C 1.589 -2.746 0.032", "C -3.172 -0.003 0.032", "C -1.583 2.748 0.032", "C -1.588 0.916 2.644", "C 0.000 -1.834 2.644", "C 1.588 0.917 2.644"], "at_the_reference": ["Al 0.000 0.000 0.000", "Si -0.001 -0.001 -2.172", "Si -1.769 -1.022 0.746", "Si 0.000 2.043 0.746", "Si 1.769 -1.022 0.746", "Si 0.000 0.000 3.136", "C 1.588 2.746 0.015", "C 3.172 0.002 0.015", "C -1.585 -2.748 0.015", "C 1.584 -2.749 0.015", "C -3.172 0.002 0.015", "C -1.588 2.746 0.015", "C 1.588 0.917 -2.594", "C -0.001 -1.836 -2.593", "C -1.591 0.918 -2.594", "C -1.590 -0.918 2.631", "C 0.000 1.836 2.631", "C 1.590 -0.918 2.630"]}, "run_times": ["r²SCAN relaxation of the perfect crystal, in VASP (8 atoms): 614 s on 16 vCPUs (AMD EPYC).", "r²SCAN relaxation of a fault, with single points of it and of the perfect crystal, in VASP, 2 runs (24 to 40 atoms): 473 to 1,213 s each on 32 vCPUs (AMD EPYC).", "a search of a guest's sites and forms on the learned potential PET-MAD (288 atoms): 297 s on 16 vCPUs (AMD EPYC).", "r²SCAN runs of the wide cell without a guest, in VASP, 2 runs (288 atoms): 853 to 6,084 s each on 32 vCPUs (AMD EPYC).", "r²SCAN relaxation and single point of a guest at one site, in VASP, 6 runs (288 atoms): 3,353 to 6,252 s each on 32 vCPUs (AMD EPYC, Intel Xeon).", "HSE06 single points on r²SCAN's structures, in VASP, 3 runs (288 atoms): 2,484 to 3,608 s each on 32 vCPUs (AMD EPYC).", "PBEsol search for the perfect crystal's volume, in VASP (8 atoms): 41 s on 16 vCPUs (AMD EPYC).", "PBEsol single points on r²SCAN's structures, in VASP, 3 runs (288 atoms): 423 to 707 s each on 32 vCPUs (AMD EPYC)."]}